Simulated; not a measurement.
{"series": "Adsorption of compounds of W on a free monolayer of WS₂", "what_changes": "the ligands", "about": "These values are gathered from the members' own records, and the series may have further members that aren't given here. A pair of members is compared in the methods that have both. The methods disagree on it if two put it in opposite orders, each by more than any stated margin, and it's otherwise too close to tell if one is within that margin. Signs are counted likewise. A percentage is null where the mean size is within the margin. Agreement between methods doesn't show that they're right.", "quantities": [{"quantity": "adsorption energy, in eV", "methods_and_checks": ["Plane-wave PAW DFT, with one adsorbate in a periodic slab's cell. A learned potential proposed the poses, r²SCAN+rVV10 relaxed the best, and the other functionals took its lowest structure, which they relaxed again on metals and left as it was elsewhere, so another form may be lower in them. Each value is for the lowest structure found in which the adsorbate stays whole, counted from the clean slab and the free adsorbate, and is negative for binding. A member that reacted in every start, or in effect in its lowest structure, is missing. Reactions weren't searched for and no barrier was calculated, so a member with no remark on a lower product may be only metastable too. Members can also differ in their cell, as each one's coverage shows, and unlike surfaces in their slab's thickness and in how fully they're ended."], "members": [{"member": "WCl5", "note": "0.7 per nm²; no bond to the surface; its class is unchecked against measurements", "r²SCAN+rVV10": -0.47, "rev-vdW-DF2": -0.45, "RPBE-D3": -0.57, "HSE06-D3": -0.84, "ωB97M-V": -0.56}, {"member": "WF6", "note": "0.7 per nm²; no bond to the surface; its class is unchecked against measurements", "r²SCAN+rVV10": -0.29, "rev-vdW-DF2": -0.23, "RPBE-D3": -0.32, "HSE06-D3": -0.46, "ωB97M-V": -0.31}, {"member": "W(CO)6", "note": "0.7 per nm²; no bond to the surface; its class is unchecked against measurements", "r²SCAN+rVV10": -0.37, "rev-vdW-DF2": -0.33, "RPBE-D3": -0.45, "HSE06-D3": -0.63, "ωB97M-V": -0.45}, {"member": "W(NtBu)2(NMe2)2", "note": "0.7 per nm²; no bond to the surface; its class is unchecked against measurements", "r²SCAN+rVV10": -0.84, "rev-vdW-DF2": -0.8, "RPBE-D3": -0.99, "HSE06-D3": -1.28, "ωB97M-V": -1.03}], "agreement": {"margin": 0.05, "all methods": {"on_each_member's_sign": {"agree": 4, "disagree": 0}, "on_each_pair's_order": {"agree": 6, "disagree": 0}}, "rev-vdW-DF2 against r²SCAN+rVV10": {"on_each_member's_sign": {"agree": 4, "disagree": 0}, "on_each_pair's_order": {"agree": 6, "disagree": 0}, "mean_difference": 0.04, "mean_absolute_difference_as_percent_of_the_mean_size": 8.1, "mean_absolute_difference_in_changes_between_members_as_percent_of_their_mean_size": 6.9}, "RPBE-D3 against r²SCAN+rVV10": {"on_each_member's_sign": {"agree": 4, "disagree": 0}, "on_each_pair's_order": {"agree": 6, "disagree": 0}, "mean_difference": -0.09, "mean_absolute_difference_as_percent_of_the_mean_size": 18.3, "mean_absolute_difference_in_changes_between_members_as_percent_of_their_mean_size": 21.7}, "HSE06-D3 against r²SCAN+rVV10": {"on_each_member's_sign": {"agree": 4, "disagree": 0}, "on_each_pair's_order": {"agree": 6, "disagree": 0}, "mean_difference": -0.31, "mean_absolute_difference_as_percent_of_the_mean_size": 62.9, "mean_absolute_difference_in_changes_between_members_as_percent_of_their_mean_size": 52.6}, "ωB97M-V against r²SCAN+rVV10": {"on_each_member's_sign": {"agree": 4, "disagree": 0}, "on_each_pair's_order": {"agree": 6, "disagree": 0}, "mean_difference": -0.095, "mean_absolute_difference_as_percent_of_the_mean_size": 19.3, "mean_absolute_difference_in_changes_between_members_as_percent_of_their_mean_size": 29.7}}}]}